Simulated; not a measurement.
{"series": "Adsorption of compounds of Ru on bare rutile SnO₂(110)", "what_changes": "the ligands", "about": "These values are gathered from the members' own records, and the series may have further members that aren't given here. A pair of members is compared in the methods that have both. The methods disagree on it if two put it in opposite orders, each by more than any stated margin, and it's otherwise too close to tell if one is within that margin. Signs are counted likewise. A percentage is null where the mean size is within the margin. Agreement between methods doesn't show that they're right.", "quantities": [{"quantity": "adsorption energy, in eV", "methods_and_checks": ["Plane-wave PAW DFT, with one adsorbate in a periodic slab's cell. A learned potential proposed the poses, r²SCAN+rVV10 relaxed the best, and the other functionals took its lowest structure, which they relaxed again on metals and left as it was elsewhere, so another form may be lower in them. Each value is for the lowest structure found in which the adsorbate stays whole, counted from the clean slab and the free adsorbate, and is negative for binding. A member that reacted in every start, or in effect in its lowest structure, is missing. Reactions weren't searched for and no barrier was calculated, so a member with no remark on a lower product may be only metastable too. Members can also differ in their cell, as each one's coverage shows, and unlike surfaces in their slab's thickness and in how fully they're ended."], "members": [{"member": "RuO4", "note": "0.8 per nm²; O bonded to the surface's Sn at 2.29 Å; its class is unchecked against measurements", "r²SCAN+rVV10": -1.39, "rev-vdW-DF2": -0.97, "RPBE-D3": -0.82, "HSE06-D3": -1.14, "ωB97M-V": -1.09}, {"member": "RuCp2", "note": "0.8 per nm²; C partly bonded to the surface's Sn at 2.61 Å; its class is unchecked against measurements", "r²SCAN+rVV10": -1.3, "rev-vdW-DF2": -1.07, "RPBE-D3": -0.95, "HSE06-D3": -1.29, "ωB97M-V": -1.3}, {"member": "Ru(EtCp)2", "note": "0.8 per nm²; C bonded to the surface's Sn at 2.46 Å; its class is unchecked against measurements", "r²SCAN+rVV10": -1.75, "rev-vdW-DF2": -1.43, "RPBE-D3": -1.27, "HSE06-D3": -1.79, "ωB97M-V": -1.74}], "agreement": {"margin": 0.05, "all methods": {"on_each_member's_sign": {"agree": 3, "disagree": 0}, "on_each_pair's_order": {"agree": 2, "disagree": 1}}, "rev-vdW-DF2 against r²SCAN+rVV10": {"on_each_member's_sign": {"agree": 3, "disagree": 0}, "on_each_pair's_order": {"agree": 2, "disagree": 1}, "mean_difference": 0.323, "mean_absolute_difference_as_percent_of_the_mean_size": 21.8, "mean_absolute_difference_in_changes_between_members_as_percent_of_their_mean_size": 42.2}, "RPBE-D3 against r²SCAN+rVV10": {"on_each_member's_sign": {"agree": 3, "disagree": 0}, "on_each_pair's_order": {"agree": 2, "disagree": 1}, "mean_difference": 0.467, "mean_absolute_difference_as_percent_of_the_mean_size": 31.5, "mean_absolute_difference_in_changes_between_members_as_percent_of_their_mean_size": 48.9}, "HSE06-D3 against r²SCAN+rVV10": {"on_each_member's_sign": {"agree": 3, "disagree": 0}, "on_each_pair's_order": {"agree": 2, "disagree": 1}, "mean_difference": 0.0733, "mean_absolute_difference_as_percent_of_the_mean_size": 6.8, "mean_absolute_difference_in_changes_between_members_as_percent_of_their_mean_size": 64.4}, "ωB97M-V against r²SCAN+rVV10": {"on_each_member's_sign": {"agree": 3, "disagree": 0}, "on_each_pair's_order": {"agree": 2, "disagree": 1}, "mean_difference": 0.103, "mean_absolute_difference_as_percent_of_the_mean_size": 7.0, "mean_absolute_difference_in_changes_between_members_as_percent_of_their_mean_size": 66.7}}}]}